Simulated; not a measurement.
{"material": "amorphous As₂₂S₆₃.₂Te₁₄.₈", "family": "chalcogenide glasses", "design": {"Ge": 0, "As": 22, "Sb": 0, "Si": 0, "Ga": 0, "chalcogens": {"S": 81, "Te": 19}}, "nominal_atomic_percent": {"As": 22, "S": 63.18, "Te": 14.82}, "method": "One small cell of this glass, which a learned potential quenched from the melt. r²SCAN-D3 in the DFT code relaxed the atoms without spin, in a cell whose volume the potential had set, and HSE06 was run on the result. A gap lies between a cell's highest filled and lowest empty levels at Γ. The gap without tail states leaves about four orbitals per hundred atoms out of each band. The formation energy is from the elements' crystals, with no correction. The quench is many orders of magnitude faster than any real melt's, and the glass has no hydrogen or pores, so a deposited film may be denser or lighter. This composition may crystallise or unmix when it is really melted. In tests r²SCAN-D3 lowered the potential's resting cells by 20 to 75 meV/atom, so the potential's structures are approximate.", "check_against_measurements": "None of these values has been checked against measurements.", "atoms_in_the_cell": {"As": 18, "S": 51, "Te": 12}, "shows_crystalline_order": false, "formation_energy_ev_per_atom": 0.019, "r2scan_gap_ev": 0.632, "r2scan_gap_without_tail_states_ev": 1.737, "hse06_gap_ev": 1.029, "hse06_gap_without_tail_states_ev": 2.277, "relaxation": {"converged": true, "steps": 42, "energy_change_ev": -4.16, "largest_force_left_ev_per_angstrom": 0.061}, "structure_from_the_learned_potential": {"cubic_cell_side_angstrom": 13.172, "positions_angstrom": {"As": [[7.165, 10.433, 1.459], [1.862, 1.403, 0.599], [5.435, 5.891, 2.281], [5.912, 1.09, 8.238], [10.048, 6.165, 11.136], [11.625, 0.216, 6.684], [4.367, 12.241, 1.588], [8.71, 9.376, 12.008], [8.932, 4.287, 0.798], [8.501, 3.664, 6.372], [5.767, 10.979, 9.481], [7.465, 1.575, 3.926], [7.904, 6.519, 4.789], [0.488, 4.956, 12.771], [12.729, 12.835, 9.55], [3.38, 8.105, 3.75], [12.871, 8.213, 7.452], [3.029, 2.654, 11.874]], "S": [[2.656, 3.99, 4.508], [12.016, 10.291, 11.621], [8.893, 4.502, 4.263], [12.666, 8.39, 11.307], [11.457, 12.04, 3.323], [9.238, 4.153, 11.729], [8.427, 2.042, 0.731], [8.793, 1.489, 5.757], [0.123, 4.784, 7.86], [10.364, 11.472, 6.712], [4.702, 5.332, 9.85], [11.494, 4.532, 7.01], [9.176, 7.31, 12.876], [11.318, 7.772, 2.788], [1.245, 3.707, 11.038], [1.38, 2.642, 5.309], [0.384, 7.196, 5.508], [3.541, 11.736, 12.675], [6.214, 3.788, 6.194], [0.112, 12.95, 3.632], [5.897, 5.038, 0.222], [7.341, 7.086, 2.666], [3.827, 2.007, 8.209], [8.018, 11.414, 9.381], [4.793, 9.711, 4.682], [4.269, 7.774, 1.668], [3.024, 8.714, 10.391], [6.616, 12.608, 4.305], [6.48, 12.503, 0.835], [9.185, 1.211, 2.458], [8.028, 11.291, 3.816], [5.899, 5.735, 5.621], [11.481, 10.904, 9.743], [6.415, 4.352, 9.947], [1.975, 10.078, 9.25], [0.028, 6.468, 8.999], [2.155, 4.522, 1.087], [1.659, 12.504, 12.784], [9.274, 10.569, 0.701], [11.102, 4.207, 1.683], [9.336, 8.292, 7.96], [12.177, 3.293, 0.228], [3.841, 1.282, 1.689], [6.516, 9.436, 12.481], [5.766, 8.949, 8.377], [12.966, 7.544, 1.757], [1.802, 9.079, 7.444], [8.256, 12.805, 10.863], [5.244, 12.172, 7.625], [0.408, 12.523, 7.475], [11.061, 0.972, 8.737]], "Te": [[1.57, 9.923, 3.095], [7.488, 9.28, 6.711], [1.678, 8.309, 12.422], [1.302, 5.623, 3.094], [6.114, 0.824, 10.888], [3.119, 11.483, 4.767], [2.845, 0.74, 10.023], [12.808, 2.183, 3.693], [4.591, 6.539, 11.982], [11.5, 6.075, 4.924], [11.451, 10.211, 4.953], [8.21, 6.461, 9.193]]}}, "structure_relaxed_by_dft": {"cubic_cell_side_angstrom": 13.172, "positions_angstrom": {"As": [[7.132, 10.807, 1.534], [1.473, 1.033, 0.042], [5.384, 6.187, 2.675], [5.23, 0.912, 7.527], [9.951, 6.641, 11.21], [11.582, 0.251, 7.013], [4.113, 12.062, 1.218], [8.639, 9.549, 11.808], [9.157, 4.507, 0.8], [8.464, 4.047, 6.233], [5.772, 10.629, 9.84], [7.522, 1.58, 3.822], [8.152, 6.97, 4.648], [0.331, 4.784, 0.055], [12.44, 12.813, 10.002], [3.425, 8.511, 4.052], [13.007, 8.033, 7.499], [2.758, 2.564, 11.67]], "S": [[3.071, 3.103, 4.558], [11.919, 10.02, 12.061], [8.741, 4.846, 4.094], [12.861, 8.256, 11.423], [11.693, 11.791, 3.044], [9.912, 4.467, 11.847], [8.471, 2.263, 0.648], [8.749, 1.885, 5.738], [0.168, 4.51, 7.754], [10.227, 11.676, 6.429], [5.053, 4.615, 10.297], [11.778, 3.954, 6.568], [8.821, 7.571, 12.95], [11.523, 7.879, 2.744], [1.128, 4.082, 11.249], [1.578, 1.797, 5.47], [0.499, 6.994, 5.63], [3.747, 11.935, 12.145], [6.193, 4.307, 5.983], [0.138, 13.016, 2.756], [5.701, 4.849, 0.906], [7.197, 7.567, 2.71], [3.621, 2.444, 7.992], [7.675, 11.653, 9.064], [4.837, 10.324, 4.315], [4.014, 7.852, 1.943], [3.298, 8.532, 10.52], [7.136, 12.549, 4.478], [6.228, 12.845, 1.104], [9.19, 1.296, 2.289], [8.351, 11.328, 3.445], [6.368, 6.35, 6.087], [11.148, 10.957, 10.425], [6.597, 3.346, 9.807], [2.296, 9.814, 9.274], [12.767, 6.113, 8.863], [2.308, 4.392, 1.085], [1.728, 12.112, 12.32], [9.039, 10.968, 0.357], [11.093, 4.107, 1.932], [9.38, 7.954, 7.942], [12.234, 2.973, 0.674], [3.176, 0.957, 1.52], [6.377, 9.648, 11.809], [5.764, 8.901, 8.351], [0.247, 7.858, 2.117], [2.026, 8.726, 7.574], [7.718, 13.102, 10.601], [3.958, 12.223, 7.427], [0.09, 12.195, 7.959], [10.768, 0.817, 9.099]], "Te": [[1.39, 9.852, 3.101], [7.608, 9.397, 6.975], [1.803, 8.23, 12.512], [2.017, 4.892, 3.462], [5.634, 1.07, 10.28], [3.465, 12.196, 5.053], [2.161, 1.234, 9.498], [12.868, 1.865, 4.049], [6.009, 6.085, 11.971], [11.621, 6.085, 4.793], [11.987, 10.604, 5.16], [8.201, 6.304, 9.222]]}}, "run_times": ["a learned potential's quench at 0.5 K/ps in LAMMPS, 4 melts to a run, 4 runs (399 to 401 atoms): 7,306 to 7,444 s each on 4 vCPUs (AMD EPYC).", "a learned potential's quench of 6 small cells in LAMMPS (81 atoms): 334 s on 4 vCPUs (AMD EPYC).", "r²SCAN-D3 relaxation, 6 runs (81 to 82 atoms): 186 to 415 s each on 16 vCPUs (AMD EPYC).", "r²SCAN-D3 single point, 6 runs (81 to 82 atoms): 7 to 31 s each on 16 vCPUs (AMD EPYC, Intel Xeon).", "HSE06 single point, 6 runs (81 to 82 atoms): 17 to 54 s each on 16 vCPUs (AMD EPYC, Intel Xeon)."]}